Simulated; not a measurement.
{"series": "Diffusion of H along the Σ3 (110) twist boundary of metals", "what_changes": "the host", "about": "These values are gathered from the members' own records, and the series may have further members that aren't given here. A pair of members is compared in the methods that have both. The methods disagree on it if two put it in opposite orders, each by more than any stated margin, and it's otherwise too close to tell if one is within that margin. Signs are counted likewise. A percentage is null where the mean size is within the margin. Agreement between methods doesn't show that they're right.", "quantities": [{"quantity": "activation energy in the easiest direction, in eV", "methods_and_checks": ["r²SCAN forms and saddles in the DFT code, from a learned potential's search, with the other methods as single points on those structures, scaled to their own lattices. They're at 0 K, with one defect in a small periodic cell. Each activation energy counts from the lowest state in its own cell, so a boundary that binds the mover can have a higher one than the crystal and still carry more. H, B, C, N and O were made to travel only as interstitials. This sort missed its lab check, of activation energies in metals. Differences between guests in one metal were off by 0.41 eV, or 148% of their measured size. Differences between metals' self-diffusion were off by 0.50 eV, or 54% of their measured size. Most guests' measurements are of the triple product, which includes segregation, and were compared with the route's top over the guest in the perfect crystal. The median of three of our higher-energy boundaries stood for a polycrystal. Each was taken in its easiest direction, though a real polycrystal needs the harder ones too."], "members": [{"member": "Mo (bcc)", "r²SCAN": 0.44, "PBEsol": 0.47, "RPBE": 0.41}, {"member": "W (bcc)", "r²SCAN": 0.48, "PBEsol": 0.5, "RPBE": 0.45}], "agreement": {"margin": 0.05, "all methods": {"on_each_member's_sign": {"agree": 2, "disagree": 0}, "on_each_pair's_order": {"agree": 0, "disagree": 0, "too_close_to_tell": 1}}, "PBEsol against r²SCAN": {"on_each_member's_sign": {"agree": 2, "disagree": 0}, "on_each_pair's_order": {"agree": 0, "disagree": 0, "too_close_to_tell": 1}, "mean_difference": 0.025, "mean_absolute_difference_as_percent_of_the_mean_size": 5.4, "mean_absolute_difference_in_changes_between_members_as_percent_of_their_mean_size": null}, "RPBE against r²SCAN": {"on_each_member's_sign": {"agree": 2, "disagree": 0}, "on_each_pair's_order": {"agree": 0, "disagree": 0, "too_close_to_tell": 1}, "mean_difference": -0.03, "mean_absolute_difference_as_percent_of_the_mean_size": 6.5, "mean_absolute_difference_in_changes_between_members_as_percent_of_their_mean_size": null}}}, {"quantity": "segregation energy of the lowest state, in eV (negative where it's bound)", "methods_and_checks": ["r²SCAN forms and saddles in the DFT code, from a learned potential's search, with the other methods as single points on those structures, scaled to their own lattices. They're at 0 K, with one defect in a small periodic cell. Each activation energy counts from the lowest state in its own cell, so a boundary that binds the mover can have a higher one than the crystal and still carry more. H, B, C, N and O were made to travel only as interstitials. This sort missed its lab check, of activation energies in metals. Differences between guests in one metal were off by 0.41 eV, or 148% of their measured size. Differences between metals' self-diffusion were off by 0.50 eV, or 54% of their measured size. Most guests' measurements are of the triple product, which includes segregation, and were compared with the route's top over the guest in the perfect crystal. The median of three of our higher-energy boundaries stood for a polycrystal. Each was taken in its easiest direction, though a real polycrystal needs the harder ones too."], "members": [{"member": "Mo (bcc)", "r²SCAN": -0.56, "PBEsol": -0.58, "RPBE": -0.52}, {"member": "W (bcc)", "r²SCAN": -0.65, "PBEsol": -0.67, "RPBE": -0.61}], "agreement": {"margin": 0.05, "all methods": {"on_each_member's_sign": {"agree": 2, "disagree": 0}, "on_each_pair's_order": {"agree": 1, "disagree": 0}}, "PBEsol against r²SCAN": {"on_each_member's_sign": {"agree": 2, "disagree": 0}, "on_each_pair's_order": {"agree": 1, "disagree": 0}, "mean_difference": -0.02, "mean_absolute_difference_as_percent_of_the_mean_size": 3.3, "mean_absolute_difference_in_changes_between_members_as_percent_of_their_mean_size": 0.0}, "RPBE against r²SCAN": {"on_each_member's_sign": {"agree": 2, "disagree": 0}, "on_each_pair's_order": {"agree": 1, "disagree": 0}, "mean_difference": 0.04, "mean_absolute_difference_as_percent_of_the_mean_size": 6.6, "mean_absolute_difference_in_changes_between_members_as_percent_of_their_mean_size": 0.0}}}, {"quantity": "activation energy in the easiest direction less the perfect crystal's, in eV", "methods_and_checks": ["r²SCAN forms and saddles in the DFT code, from a learned potential's search, with the other methods as single points on those structures, scaled to their own lattices. They're at 0 K, with one defect in a small periodic cell. Each activation energy counts from the lowest state in its own cell, so a boundary that binds the mover can have a higher one than the crystal and still carry more. H, B, C, N and O were made to travel only as interstitials. This sort missed its lab check, of activation energies in metals. Differences between guests in one metal were off by 0.41 eV, or 148% of their measured size. Differences between metals' self-diffusion were off by 0.50 eV, or 54% of their measured size. Most guests' measurements are of the triple product, which includes segregation, and were compared with the route's top over the guest in the perfect crystal. The median of three of our higher-energy boundaries stood for a polycrystal. Each was taken in its easiest direction, though a real polycrystal needs the harder ones too."], "members": [{"member": "Mo (bcc)", "r²SCAN": 0.27, "PBEsol": 0.3, "RPBE": 0.25}, {"member": "W (bcc)", "r²SCAN": 0.27, "PBEsol": 0.3, "RPBE": 0.25}], "agreement": {"margin": 0.05, "all methods": {"on_each_member's_sign": {"agree": 2, "disagree": 0}, "on_each_pair's_order": {"agree": 0, "disagree": 0, "too_close_to_tell": 1}}, "PBEsol against r²SCAN": {"on_each_member's_sign": {"agree": 2, "disagree": 0}, "on_each_pair's_order": {"agree": 0, "disagree": 0, "too_close_to_tell": 1}, "mean_difference": 0.03, "mean_absolute_difference_as_percent_of_the_mean_size": 11.1, "mean_absolute_difference_in_changes_between_members_as_percent_of_their_mean_size": null}, "RPBE against r²SCAN": {"on_each_member's_sign": {"agree": 2, "disagree": 0}, "on_each_pair's_order": {"agree": 0, "disagree": 0, "too_close_to_tell": 1}, "mean_difference": -0.02, "mean_absolute_difference_as_percent_of_the_mean_size": 7.4, "mean_absolute_difference_in_changes_between_members_as_percent_of_their_mean_size": null}}}, {"quantity": "activation energy of that mover's dilute flux in the easiest direction less the perfect crystal's, in eV (with the segregation energy counted)", "methods_and_checks": ["r²SCAN forms and saddles in the DFT code, from a learned potential's search, with the other methods as single points on those structures, scaled to their own lattices. They're at 0 K, with one defect in a small periodic cell. Each activation energy counts from the lowest state in its own cell, so a boundary that binds the mover can have a higher one than the crystal and still carry more. H, B, C, N and O were made to travel only as interstitials. This sort missed its lab check, of activation energies in metals. Differences between guests in one metal were off by 0.41 eV, or 148% of their measured size. Differences between metals' self-diffusion were off by 0.50 eV, or 54% of their measured size. Most guests' measurements are of the triple product, which includes segregation, and were compared with the route's top over the guest in the perfect crystal. The median of three of our higher-energy boundaries stood for a polycrystal. Each was taken in its easiest direction, though a real polycrystal needs the harder ones too."], "members": [{"member": "Mo (bcc)", "r²SCAN": -0.29, "PBEsol": -0.28, "RPBE": -0.27}, {"member": "W (bcc)", "r²SCAN": -0.38, "PBEsol": -0.37, "RPBE": -0.36}], "agreement": {"margin": 0.05, "all methods": {"on_each_member's_sign": {"agree": 2, "disagree": 0}, "on_each_pair's_order": {"agree": 1, "disagree": 0}}, "PBEsol against r²SCAN": {"on_each_member's_sign": {"agree": 2, "disagree": 0}, "on_each_pair's_order": {"agree": 1, "disagree": 0}, "mean_difference": 0.01, "mean_absolute_difference_as_percent_of_the_mean_size": 3.0, "mean_absolute_difference_in_changes_between_members_as_percent_of_their_mean_size": 0.0}, "RPBE against r²SCAN": {"on_each_member's_sign": {"agree": 2, "disagree": 0}, "on_each_pair's_order": {"agree": 1, "disagree": 0}, "mean_difference": 0.02, "mean_absolute_difference_as_percent_of_the_mean_size": 6.0, "mean_absolute_difference_in_changes_between_members_as_percent_of_their_mean_size": 0.0}}}]}